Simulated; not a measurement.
{"formula": "La6Al2GeS14", "space_group": "P3", "property": "lattice thermal conductivity", "of": {"temperature_K": 300}, "method": {"name": "the phonons' Boltzmann equation with three-phonon, four-phonon and isotope scattering, and wave-like tunnelling between branches, on forces from r²SCAN", "program": "The DFT code, phono3py 4.13 and FourPhonon 1.3, with our own scripts for the force constants", "known_error": "In our test of r²SCAN near 300 K on 44 crystals that are bonded in three dimensions, it lay typically 13% above single crystals' measured values and 50% above polycrystals', and one in ten was off by a factor of 2."}, "notes": ["The crystal is taken as perfectly ordered, and any mixing of its elements on one kind of site, as in a solid solution, would usually lower the conductivity, and greatly if their masses differ widely.", "The conductivity is a mean over directions, for the perfect lattice as it is at 0 K, whether or not that survives to this temperature.", "The force constants were fitted to the forces in 92 randomly displaced supercells, with Born charges found by perturbation theory with r²SCAN.", "The strongest bonds set the cubic forces' share, which says little of a loosely held atom.", "The carriers' medians are weighted by the heat that each mode carries, and that of the free path needn't be the product of the other two. These medians follow whichever modes still carry the heat, so more scattering can raise them.", "Branches are counted from the lowest at each wavevector.", "The phonons' mesh has 275 wavevectors, and a listed mode's share of the heat is that of all its equivalent wavevectors together. The modes nearest Γ also stand for the longer waves that the mesh misses, so their shares, and those of the lowest frequencies, depend on the mesh.", "Tunnelling between branches is in the conductivity, and is left out of the shares of the heat and of the medians.", "An element's sites are numbered in the order in which the structure lists them.", "Wavevectors q are in the reciprocal axes of the conventional cell.", "The remaining notes are on the crystal's structure and ground state.", "The gap in r²SCAN is typically 20 to 30% too narrow, by our tests."], "structure": {"cell": {"a": 10.289, "c": 5.936}, "sites": [["La", "3d", 0.102, 0.2993, 0], ["La", "3d", 0.4598, 0.4321, 0.5129], ["Al", "1a", 0, 0, 0.586], ["Al", "1b", "1/3", "2/3", 0.7409], ["Ge", "1c", "2/3", "1/3", 0.0893], ["S", "1a", 0, 0, 0.2146], ["S", "1c", "2/3", "1/3", 0.7216], ["S", "3d", 0.1026, 0.5805, 0.9676], ["S", "3d", 0.1825, 0.4351, 0.512], ["S", "3d", 0.231, 0.1462, 0.7311], ["S", "3d", 0.4407, 0.1857, 0.2361]], "relaxed_in": "r²SCAN", "starting_structure": "a guess, made by putting other elements into another crystal's structure, and relaxing or resizing it with learned potentials"}, "values": {"conductivity_W_per_m_K": 1.6, "conductivity_by_axis_W_per_m_K": {"a": 1.5, "b": 1.5, "c": 1.6}, "isotopically_pure_conductivity_W_per_m_K": 1.6, "conductivity_in_100_nm_grains_W_per_m_K": 1.1, "conductivity_by_axis_within_one_100_nm_grain_W_per_m_K": {"a": 1.0, "b": 1.0, "c": 1.1}, "frequency_below_which_heat_is_carried_in_100_nm_grains_cm-1": {"50%": 39, "90%": 83}, "percent_of_heat_by_the_lowest_three_branches_in_100_nm_grains": 78, "lattice_thermal_diffusivity_mm2_per_s": 0.97, "isochoric_heat_capacity_MJ_per_m3_K": 1.59, "heat_carriers": {"median_free_path_nm": 54, "median_speed_km_per_s": 2.5, "median_lifetime_ps": 16, "percent_of_heat_capacity_that_carries_half_the_heat": 0.36}, "frequency_below_which_heat_is_carried_cm-1": {"50%": 36, "90%": 66}, "percent_of_heat_by_frequency_cm-1": {"0 to 30": 40, "30 to 40": 23, "40 to 50": 18, "50 to 60": 6, "60 to 70": 4, "70 to 80": 2, "80 to 90": 1, "90 to 100": 1, "over 100": 5}, "percent_of_heat_by_branch": {"1": 28, "2": 33, "3": 25, "4": 3, "5": 2, "6": 2, "7 to 69": 8}, "modes_that_carry_the_most_heat": [{"branch": 3, "at": "q = (1/5, 0, 0)", "equivalent_wavevectors": 6, "frequency_cm-1": 36, "speed_km_per_s": 4.3, "lifetime_ps": 16, "percent_of_heat": 7.6}, {"branch": 2, "at": "q = (1/5, 0, 0)", "equivalent_wavevectors": 6, "frequency_cm-1": 21, "speed_km_per_s": 2.7, "lifetime_ps": 37, "percent_of_heat": 6.8}, {"branch": 1, "at": "q = (1/5, 0, 0)", "equivalent_wavevectors": 6, "frequency_cm-1": 20, "speed_km_per_s": 2.7, "lifetime_ps": 36, "percent_of_heat": 6.4}, {"branch": 3, "at": "q = (0, 1/5, 1/11)", "equivalent_wavevectors": 6, "frequency_cm-1": 43, "speed_km_per_s": 4.2, "lifetime_ps": 13, "percent_of_heat": 4.6}, {"branch": 3, "at": "q = (1/5, 0, 1/11)", "equivalent_wavevectors": 6, "frequency_cm-1": 44, "speed_km_per_s": 4.2, "lifetime_ps": 13, "percent_of_heat": 4.6}, {"branch": 2, "at": "q = (0, 1/5, 1/11)", "equivalent_wavevectors": 6, "frequency_cm-1": 26, "speed_km_per_s": 2.7, "lifetime_ps": 30, "percent_of_heat": 4.3}, {"branch": 2, "at": "q = (1/5, 0, 1/11)", "equivalent_wavevectors": 6, "frequency_cm-1": 24, "speed_km_per_s": 2.6, "lifetime_ps": 25, "percent_of_heat": 3.3}, {"branch": 1, "at": "q = (0, 1/5, 1/11)", "equivalent_wavevectors": 6, "frequency_cm-1": 22, "speed_km_per_s": 2.4, "lifetime_ps": 28, "percent_of_heat": 3.3}], "heat_capacity_weighted_anharmonic_linewidth_percent_of_frequency": 2.8, "cubic_forces_at_classical_thermal_displacements_percent_of_harmonic": 17, "four_phonon_percent_of_heat_carrying_phonons_scattering": 6, "tunnelling_percent_of_conductivity": 13}, "ground_state": {"method": "r²SCAN", "program": "dft", "energy_above_hull_meV_per_atom": 1, "magnetic_order": "none"}, "notes_on_the_results": {"notes": ["The conductivity would be 6% higher without four-phonon scattering, and unchanged in the relaxation-time approximation.", "Our own correction for the longest sound waves, which phono3py's mesh samples poorly, gives 18% of the conductivity.", "The grains' walls are taken to scatter every phonon. The conductivity in grains includes 0.21 W/(m K) of tunnelling, which was calculated again with the walls' scattering added to the modes' widths. The values by axis within one grain include tunnelling.", "Tunnelling isn't calculated again for the mean values without four-phonon scattering and with one isotope of each element, but is held at 0.21 W/(m K).", "By the fitted force constants, the lowest optical mode at Γ is 54 cm⁻¹, moving the atoms mostly perpendicular to c, with 83% of its kinetic energy on La (42% on La2 and 41% on La1) and 16% on S; and the lowest mode of the waves that double the cell, at M, is 42 cm⁻¹, moving the atoms mostly perpendicular to c, with 76% of its kinetic energy on La (43% on La1 and 33% on La2) and 20% on S. A mode can be low because its atoms are heavy, so these shares needn't show which atom is held most loosely.", "A separate calculation of its harmonic spectrum, by frozen waves, found no imaginary mode at its own wavevectors."]}, "run_times": {"this_property": ["Drawing of randomly displaced supercells: 2 s on 4 vCPUs (AMD EPYC).", "r²SCAN single point, 96 runs: from 7 s (69 atoms, 4 k-points) to 82 s (115 atoms, 6 k-points) on 16 vCPUs, summing to 49 min.", "r²SCAN DFPT permittivity and Born charges with their ground state (23 atoms, 36 k-points, further k-points of its own for the field's response): 33 s on 16 vCPUs (AMD EPYC).", "phono3py and FourPhonon, phonon Boltzmann transport with three-phonon scattering and randomly sampled four-phonon processes, after a fit of force constants to given forces (23 atoms, 275 three-phonon q-points): 10 min on 16 vCPUs (AMD EPYC).", "Together these used 16 vCPU-hours."]}}